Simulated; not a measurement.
{"formula": "Ra3USe7", "space_group": "Imm2", "property": "effective masses", "method": {"name": "r²SCAN+rVV10 without spin–orbit coupling or phonons, as the bare bands' conductivity masses, averaged over each edge's carriers at 300 K", "program": "The DFT code and BoltzTraP2 26.3.1"}, "notes": ["A carrier's mass is the harmonic mean over directions.", "The distance to the next band is the least at one k-point, among the states within 0.1 eV of the edge.", "The masses are averaged over magnetic domains.", "The moments are held in their order, which a real crystal may have lost at 300 K. Another order, even of nearly the same energy, can halve or double a heavy mass.", "Values are capped at 50 mₑ. A heavier mass is only rough, and the interpolation's noise can make it far too light.", "In reality an actinide's 5f bands are much changed by spin–orbit coupling and by correlation, which are left out, so the figures for any edge that is made of them are only a rough guide.", "The remaining notes are on the crystal's structure and ground state.", "Nearly all the compounds of Ra from which the hull is built are copies of like elements' compounds, so a missing competing phase is likelier than usual.", "A partly filled 5f shell has several states in r²SCAN, and a calculation can end in one that is up to 0.1 eV per atom above the lowest, with another gap and another ranking of the magnetic orders.", "The ground state's moments on uranium are the spins alone, without the orbital moments that spin–orbit coupling brings. The real moments on uranium, and their order, may be quite different, or they may vanish.", "r²SCAN puts the filled 5f levels of uranium too high and the empty ones too low, so the real gap may be much wider than r²SCAN's.", "r²SCAN+rVV10 can choose the wrong magnetic order, or give one to a crystal that really has none."], "caution": "Some of these results are doubtful; see the notes after them.", "values": {"electron_mass_mₑ": 0.48, "electron_masses_by_direction_mₑ": {"along a": 0.19, "along c": 1.1, "along b": "over 50"}, "electron_density_of_states_mass_mₑ": 1.8, "effective_density_of_conduction_states_at_300_K_per_cm3": 6e+19, "distance_to_the_next_conduction_band_of_its_spin_eV": 0.01, "hole_mass_mₑ": 4.0, "hole_masses_by_direction_mₑ": {"along a": 1.4, "along b": 35, "along c": 48}, "hole_density_of_states_mass_mₑ": 4.7, "effective_density_of_valence_states_at_300_K_per_cm3": 2.5e+20, "distance_to_the_next_valence_band_of_its_spin_eV": 0.1}, "structure": {"cell": {"a": 5.875, "b": 12.625, "c": 9.644}, "sites": [["Ra", "2a", 0, 0, 0], ["Ra", "4d", 0, 0.2577, 0.2942], ["U", "2b", 0, 0.5, 0.9139], ["Se", "2a", 0, 0, 0.3599], ["Se", "4c", 0.2969, 0, 0.6928], ["Se", "4d", 0, 0.2728, 0.9491], ["Se", "4d", 0, 0.4056, 0.6232]], "relaxed_in": "r²SCAN+rVV10", "starting_structure": "a guess, made by putting other elements into another crystal's structure, with its cell estimated from like compounds, by learned potentials and a fit to DFT's volumes"}, "ground_state": {"method": "r²SCAN+rVV10", "program": "dft", "energy_above_hull_meV_per_atom": 18, "magnetic_order": "antiferromagnetic"}, "notes_on_the_results": {"notes": ["Electrons: 0.19 mₑ along a, 1.05 along c and 130 along b, with a harmonic mean of 0.48. Their density-of-states mass, with all bands and valleys, is 1.79 mₑ. At the edge's own wavevector, the next band of its spin lies 0.19 eV higher. Among the states within 0.1 eV of the edge, that vertical distance falls to about 0.01 eV.", "The gap of these bands, 0.53 eV, is well under HSE06's, 1.80, so a light band's mass is probably too light.", "The magnetic cell is twice as large as the crystal's primitive cell. That folds the bands, so the next band can be the same one, brought from another wavevector.", "The remaining notes are on the crystal's structure and ground state.", "The ground state's band edges weren't searched for again with spin–orbit coupling, so its gap with that may be too wide."], "on_the_method": {"known_error": "We have no test on magnets or on bands as narrow as its holes', whose masses depend strongly on the functional, and whose real carriers often hop as small polarons."}}, "run_times": {"this_property": ["r²SCAN+rVV10 single point with band energies, 6 runs (22 atoms, 80 k-points, spin-polarised): from 13 min (bands at 30 k-points) to 31 min (bands at 320 k-points) on 16 vCPUs (Intel Xeon), summing to 2.4 h.", "BoltzTraP2, band interpolation and Boltzmann transport (22 atoms, 14 bands, 736 irreducible k-points): 25 s on 4 vCPUs (AMD EPYC).", "Together these used 38 vCPU-hours."]}}